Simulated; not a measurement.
{"formula": "MoRh2Pt6", "space_group": "P4_2/mnm", "property": "orbital make-up of the electronic states", "method": {"name": "r²SCAN, with Löwdin's projections of the states", "program": "our DFT code", "known_error": "In our tests on 61 crystals, our DFT code and VASP agreed within 0.05 eV on a centre and 1 point on a share nine times in ten, but another choice of orbitals often changes a share by 10 to 60% of itself, and typically moves a centre by 0.1 eV, or by 0.3 for an early metal's d and 0.7 for a metal's p."}, "notes": ["Our DFT code projects the states on free atoms' orbitals, made orthogonal by Löwdin's method, and our own script averages over energy, so counts and shares are approximate.", "A shell's centre is the mean energy of the middle 80% of its filled states, over all its element's atoms, and its marks are the means around their 10% and 90% points. Its count includes its share of the bonds, so a formally empty shell has one too.", "Energies are from the Fermi level, and states are counted down to −12 eV, or −17 for Mo 4d. A shell may have gaps between its marks, so its centre is a mean and needn't be a level. Weight in a distant band can pull a mark far out, and the centre too.", "Densities of states are of both spins, and are converged to about 5%, except beside narrow peaks and in dips. Those at the Fermi level are averaged over about 0.1 eV, so beside a steep edge they take in its tail.", "The rest of the states lies in shells that aren't named, such as most elements' outer s, or in no orbital, as between the atoms. Most metals' empty p shells aren't projected on, so their neighbours' counts and shares take in part of that weight.", "These states are calculated without spin–orbit coupling, which would split Pt 5d."], "values": {"filled_shells": {"Mo 4d": {"electrons_per_atom": 5.0, "centre_eV": -3.85, "lower_mark_eV": -6.5, "upper_mark_eV": -1.2}, "Rh 4d": {"electrons_per_atom": 8.2, "centre_eV": -2.93, "lower_mark_eV": -6.0, "upper_mark_eV": -0.7}, "Pt 5d": {"electrons_per_atom": 8.9, "centre_eV": -3.83, "lower_mark_eV": -6.3, "upper_mark_eV": -1.1}}, "states_at_the_fermi_level_per_eV_per_atom": 1.01, "mean_states_per_eV_per_atom_in_ranges_from_the_fermi_level": {"−1.5 to 0 eV": 0.99, "−0.3 to 0 eV": 0.91, "0 to 0.3 eV": 1.03, "0 to 1.5 eV": 0.87}, "shares_at_the_fermi_level_percent": {"Pt 5d": 58, "Rh 4d": 31, "Mo 4d": 6, "the rest": 5}, "states_at_the_fermi_level_per_eV_per_atom_of_its_element": {"Mo 4d": 0.52, "Rh 4d": 1.42, "Pt 5d": 0.88}}, "structure": {"cell": {"a": 8.311, "c": 3.88}, "sites": [["Mo", "2a", 0, 0, 0], ["Rh", "4f", 0.3407, 0.3407, 0], ["Pt", "4g", 0.3383, 0.6617, 0], ["Pt", "8i", -0.0002, 0.328, 0]], "relaxed_in": "r²SCAN", "starting_structure": "a guess, made by putting other elements into another crystal's structure, and relaxing or resizing it with learned potentials"}, "ground_state": {"method": "r²SCAN", "program": "our DFT code", "energy_above_hull_meV_per_atom": 0, "magnetic_order": "none"}, "notes_on_the_results": {"notes": ["Within 1.5 eV of the Fermi level the density of states, per eV and atom and averaged over about 0.1 eV, is highest (1.43) at +0.75 eV. It stays above half of that from +0.53 to +1.08 eV. Within 1.5 eV of the Fermi level it is lowest (0.42) at the upper end of that range."]}, "run_times": {"this_property": ["Our DFT code, r²SCAN single point with density of states (18 atoms, 225 k-points, 1,088-point k-mesh for the density of states): 68 s on 16 vCPUs (Intel Xeon)."]}}